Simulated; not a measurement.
{"material": "R3m Ga₃PO₇(11-20) on P6₃/mmc LiO(10-12)", "family": "junctions of semiconductors and insulators", "design": {"substrate": "LiO", "film": "Ga3PO7", "fit": 1}, "method": "One abrupt interface between two stoichiometric slabs in vacuum, at 0 K, with the film strained to the substrate. Indices are on the axes of each space group's standard setting. Each crystal was relaxed beforehand in r²SCAN+rVV10 in VASP. The learned potential PET-MAD ranked its faces and endings, and with D3 chose the arrangement, and but for magnetic metals and some other magnets set the film's thinning and inner displacements and each slab's far face, which DFT holds as they are. r²SCAN+rVV10 in our DFT code (PAW, 480 eV, dipole correction) relaxed up to 6 Å on each side of the interface, and the same atoms of each slab alone, for up to three pairs of endings. The values are those of the pair with the highest work of separation less the cost of its two cuts, which is the potential's less what the bare slabs gain in DFT. Band edges are those of the unstrained bulk crystals in HSE06, plus any spin–orbit shift from r²SCAN in VASP, lined up by the atoms' potentials in each slab's middle, and followed to the interface along any field there.", "check_against_measurements": {"summary": "The valence offsets were compared with published measurements on 103 pairs, whatever face was measured, and the conduction offsets on 40, many of them derived from measured gaps. They were 0.91 and 0.93 eV off (root mean square). Half of the valence offsets were within 0.38 eV, but 19 missed by over 1 eV, and the worst by 3.9 eV. Sorted afterwards, those with a face that is said to be made neutral by a partly filled plane, or with a warning of a field, did no better than predicting no change, and those with a gap of over 6 eV were about 1.2 eV off. The work and the dipole are unchecked. About a fifth of the library was added after this comparison: most of its magnets, ordered alloys and semimetals, every crystal of over 24 atoms, and those with Pr, Nd or a noble gas.", "properties": {"valence offset": {"bar": "missed, with a mean error in a change of 0.92 eV, against a bar of 0.35 and 1.76 for predicting no change", "least_change_taken_as_resolved": "0.95 eV"}, "conduction offset": {"bar": "missed, with a mean error in a change of 0.70 eV, against a bar of 0.35 and 1.42 for predicting no change", "least_change_taken_as_resolved": "0.95 eV"}}}, "warnings": ["Nothing tests how far the two crystals would react in time, or whether this interface could be grown. Other faces, endings or oxygen contents can give very different values."], "caution": "Some of these results are doubtful; see the notes after them.", "substrate": {"formula": "LiO", "space_group": "P6_3/mmc", "lattice_lengths_A": [3.1, 3.1, 7.562], "face": "(10-12)", "cells_in_the_ending": 1, "outer_planes_before_relaxing": "O, LiO at 0.6 Å, Li₂O at 0.8 Å, Li at 1.2 Å", "on_the_relaxed_bare_face": "each element's outermost atom lies at a depth of 0.0 Å for Li and 0.4 Å for O", "hse06_gap_eV": 4.36, "r2scan_rvv10_gap_without_spin_orbit_coupling_eV": 2.72, "spin_orbit_coupling_included": false, "bare_ionisation_energy_eV": 5.48, "bare_electron_affinity_eV": 1.12}, "film": {"formula": "Ga3PO7", "space_group": "R3m", "lattice_lengths_A": [7.89, 7.89, 6.735], "face": "(11-20)", "cells_in_the_ending": 1, "outer_planes_before_relaxing": "GaO₂, GaPO₃ at 1.5 Å, GaO₂ at 3.0 Å", "on_the_relaxed_bare_face": "each element's outermost atom lies at a depth of 0.0 Å for O, 0.5 Å for Ga and 1.3 Å for P", "note": "The lattice lengths are the unstrained crystal's, and the bare levels the strained film's.", "hse06_gap_eV": 5.47, "r2scan_rvv10_gap_without_spin_orbit_coupling_eV": 4.2, "spin_orbit_coupling_included": true, "bare_ionisation_energy_eV": 9.22, "bare_electron_affinity_eV": 3.75}, "fit": "2 cells of Ga₃PO₇(11-20) on 2 of LiO(10-12), with [1-102] along [1-210], in 57.5 Å² and 238 atoms; the film is strained by −2.5% and −3.9% in the plane and +3.5% along its normal", "values": {"valence_offset_eV": -1.74, "conduction_offset_eV": -0.63, "work_of_separation_J_per_m2": 1.77, "shortest_distance_across_A": 1.78, "interface_dipole_eV": 2.01, "alignment": "staggered (type II), with the lower conduction edge in Ga₃PO₇ and the higher valence edge in LiO"}, "standard_errors": {}, "definitions": {"valence_offset_eV": "The film's valence edge less the substrate's.", "conduction_offset_eV": "The film's conduction edge less the substrate's.", "work_of_separation_J_per_m2": "The energy to part the interface into two relaxed slabs, with the film still strained.", "shortest_distance_across_A": "The shortest distance between an atom of the substrate and one of the film.", "interface_dipole_eV": "How far joining raises the film's levels against the substrate's, from where a common vacuum level puts them."}, "search": ["the learned potential PET-MAD, with D3's dispersion, relaxed 64 placings of 4 pairs of endings, and has a work of separation of 1.87 J/m² for this one", "LiO ends, before relaxing and in one cell of its face, in O, LiO at 0.6 Å, Li₂O at 0.8 Å, Li at 1.2 Å", "Ga₃PO₇ ends, before relaxing and in one cell of its face, in GaO₂, GaPO₃ at 1.5 Å, GaO₂ at 3.0 Å"], "other_endings": ["in the same DFT with LiO ending in LiO, Li at 0.4 Å, O at 1.2 Å, O at 1.7 Å (the cut goes through a plane of Li₂O₂, and leaves it partly filled, with LiO), which ranks 0.33 J/m² behind: valence offset −2.08 eV, conduction offset −0.97 eV, dipole +1.71 eV and work of separation 1.47 J/m², with a bare ionisation energy of 5.43 eV for LiO and O–Li nearest across (its joined cell's furthest atom, of Li, moved 2.20 Å; less sure, for a rearranged joined cell and a rearranged bare slab)", "in the same DFT with Ga₃PO₇ ending in Ga, O₂ at 1.0 Å, GaPO₃ at 2.4 Å, which ranks 0.43 J/m² behind: valence offset −0.60 eV, conduction offset +0.51 eV, dipole +2.13 eV and work of separation 1.51 J/m², with a bare ionisation energy of 8.20 eV for Ga₃PO₇ and O–Li nearest across (its joined cell's furthest atom, of Ga, moved 2.21 Å; less sure, for a rearranged joined cell and a rearranged bare slab)"], "bonding": "shortest distance across 1.78 Å (O–Li, the film's atom first); contacts within 1.17 times their covalent radii and 0.7 Å of both atoms' shortest: O–Li 12.2 per nm² at 1.78–2.08 Å, Ga–O 5.2 per nm² at 1.90–1.96 Å", "structure": {"cell_A": [[-6.201, 0.0, 0.0], [-3.1, -9.275, 0.0], [0.0, 0.0, 51.2]], "symbols": "O Li O Li Li O Li O O Li O Li Li O Li O O Li O Li Li O Li O O Li O Li Li O Li O O Li O Li Li O Li O O Li O Li Li O Li O O Li O Li Li O Li O O Li O Li Li O Li O O Li O Li Li O Li O O Li O Li Li O Li O O Li O Li Li O Li O O Li O Li Li O Li O O Li O Li Li O Li O O Li O Li Li O Li O O Li O Li Li O Li O O Li O Li Li O Li O Ga O O Ga P O O O O O Ga Ga O O Ga P O O O O O Ga Ga O O Ga P O O O O O Ga Ga O O Ga P O O O O O Ga Ga O O Ga P O O O O O Ga Ga O O Ga P O O O O O Ga Ga O O Ga P O O O O O Ga Ga O O Ga P O O O O O Ga Ga O O Ga P O O O O O Ga Ga O O Ga P O O O O O Ga", "substrate_atoms": 128, "positions_from_the_learned_potential_A": [[-3.1, -8.12, 6.84], [-4.64, -4.01, 7.06], [-6.19, -3.04, 7.32], [-4.66, -1.4, 7.48], [-3.1, -6.48, 7.76], [-3.1, -0.16, 7.6], [-4.65, -8.33, 7.72], [-6.19, -4.37, 8.1], [-4.65, -6.6, 8.92], [-3.1, -2.64, 9.23], [-4.65, -1.52, 9.57], [-3.11, -0.05, 9.6], [-4.65, -4.73, 9.69], [-4.65, -7.88, 9.74], [-6.2, -6.79, 10.09], [-4.65, -2.79, 10.42], [-3.1, -5.08, 11.04], [-4.65, -1.08, 11.46], [-6.2, -9.21, 11.75], [-4.65, -7.77, 11.83], [-3.1, -3.14, 11.83], [-3.1, -6.34, 11.91], [-4.65, -5.2, 12.19], [-6.2, -1.19, 12.64], [-4.65, -3.53, 13.2], [-3.1, -8.8, 13.65], [-4.65, -7.65, 13.93], [-3.1, -6.22, 14.02], [-4.65, -1.58, 14.02], [-4.65, -4.79, 14.1], [-6.2, -3.64, 14.38], [-4.65, -8.91, 14.83], [-3.1, -1.98, 15.39], [-4.65, -7.24, 15.84], [-6.2, -6.1, 16.12], [-4.65, -4.66, 16.2], [-3.1, -0.03, 16.2], [-3.1, -3.23, 16.29], [-4.65, -2.09, 16.57], [-6.2, -7.35, 17.02], [-4.65, -0.42, 17.58], [-3.1, -5.69, 18.03], [-4.65, -4.54, 18.31], [-3.1, -3.11, 18.39], [-4.65, -7.75, 18.39], [-4.65, -1.68, 18.47], [-6.2, -0.53, 18.76], [-4.65, -5.79, 19.18], [-3.1, -8.11, 19.78], [-4.66, -4.1, 20.15], [-6.19, -2.98, 20.48], [-4.73, -1.56, 20.58], [-3.16, -6.16, 20.56], [-3.17, -0.08, 20.62], [-4.72, -8.3, 20.87], [-6.16, -4.21, 21.35], [-4.63, -6.37, 21.96], [-3.03, -2.44, 22.2], [-4.5, -1.68, 23.02], [-6.2, -9.23, 23.06], [-4.66, -4.47, 22.47], [-4.67, -7.73, 22.6], [-5.26, -7.09, 24.23], [-4.22, -3.03, 23.67], [-6.2, -8.12, 6.84], [-1.54, -4.01, 7.06], [-3.09, -3.04, 7.32], [-1.56, -1.4, 7.48], [-6.2, -6.48, 7.76], [-6.2, -0.16, 7.6], [-7.75, -8.33, 7.72], [-3.09, -4.37, 8.1], [-7.75, -6.6, 8.92], [-6.2, -2.64, 9.23], [-1.55, -1.52, 9.57], [-6.21, -0.05, 9.6], [-7.75, -4.73, 9.69], [-7.75, -7.88, 9.74], [-3.1, -6.79, 10.09], [-1.55, -2.79, 10.42], [-6.2, -5.08, 11.04], [-1.55, -1.08, 11.46], [-3.1, -9.21, 11.75], [-7.75, -7.77, 11.83], [-6.2, -3.14, 11.83], [-6.2, -6.34, 11.91], [-7.75, -5.2, 12.19], [-3.1, -1.19, 12.64], [-1.55, -3.53, 13.2], [-6.2, -8.8, 13.65], [-7.75, -7.65, 13.93], [-6.2, -6.22, 14.02], [-1.55, -1.58, 14.02], [-7.75, -4.79, 14.1], [-3.1, -3.64, 14.38], [-7.75, -8.91, 14.83], [-6.2, -1.98, 15.39], [-7.75, -7.24, 15.84], [-3.1, -6.1, 16.12], [-7.75, -4.66, 16.2], [-6.2, -0.03, 16.2], [-6.2, -3.23, 16.29], [-1.55, -2.09, 16.57], [-3.1, -7.35, 17.02], [-1.55, -0.42, 17.58], [-6.2, -5.69, 18.03], [-1.55, -4.54, 18.31], [-6.2, -3.11, 18.39], [-7.75, -7.75, 18.39], [-1.55, -1.68, 18.47], [-3.1, -0.53, 18.76], [-7.75, -5.79, 19.19], [-6.25, -8.09, 19.76], [-1.5, -4.12, 20.18], [-3.08, -2.99, 20.45], [-1.43, -1.57, 20.64], [-6.14, -6.17, 20.69], [-6.19, -0.09, 20.64], [-7.75, -8.2, 20.99], [-3.06, -4.24, 21.31], [-7.83, -6.68, 22.19], [-5.99, -2.5, 23.89], [-1.67, -1.14, 22.56], [-3.31, -9.21, 22.59], [-7.58, -4.52, 22.66], [-7.95, -7.92, 23.08], [-3.22, -6.65, 23.15], [-1.54, -2.42, 23.29], [-3.42, -3.09, 43.87], [-6.49, -8.5, 44.36], [-5.12, -2.17, 44.05], [-2.69, -0.22, 42.97], [-5.88, -1.31, 43.0], [-8.26, -9.22, 42.68], [-3.1, -1.98, 42.44], [-1.01, -0.85, 43.6], [-5.95, -1.98, 41.63], [-5.97, -8.7, 41.24], [-3.0, -3.24, 41.07], [-6.19, -3.2, 40.23], [-2.91, -8.56, 40.18], [-2.43, -1.98, 39.85], [-5.83, -0.34, 38.63], [-2.73, -1.13, 38.64], [-4.74, -9.27, 38.63], [-6.16, -2.16, 38.63], [-4.01, -0.35, 38.64], [-2.51, -1.93, 37.37], [-9.08, -8.61, 37.06], [-6.14, -3.21, 37.07], [-3.04, -3.21, 36.12], [-5.98, -8.61, 36.12], [-5.61, -1.92, 35.82], [-2.73, -0.34, 34.55], [-5.83, -1.13, 34.55], [-7.84, -9.27, 34.55], [-3.06, -2.16, 34.55], [-0.91, -0.35, 34.55], [-5.61, -1.93, 33.29], [-5.98, -8.61, 32.98], [-3.04, -3.21, 32.98], [-6.14, -3.21, 32.03], [-9.08, -8.61, 32.04], [-2.51, -1.92, 31.73], [-5.83, -0.34, 30.46], [-2.73, -1.13, 30.47], [-4.74, -9.27, 30.46], [-6.16, -2.16, 30.47], [-4.01, -0.35, 30.47], [-2.5, -1.97, 29.21], [-2.91, -8.46, 28.99], [-6.08, -3.18, 28.91], [-2.99, -3.26, 27.89], [-6.14, -8.67, 28.03], [-5.5, -1.68, 27.94], [-2.83, -0.28, 26.39], [-6.04, -1.15, 26.61], [-4.94, -0.09, 26.19], [-3.01, -2.13, 26.33], [-1.03, -0.23, 26.78], [-6.26, -2.25, 25.63], [-6.13, -8.54, 24.88], [-2.64, -3.03, 24.77], [-8.07, -7.73, 43.87], [-1.84, -3.86, 44.36], [-3.57, -6.81, 44.05], [-7.34, -4.85, 42.97], [-4.33, -5.95, 43.0], [-3.61, -4.59, 42.68], [-7.75, -6.62, 42.44], [-5.66, -5.49, 43.6], [-4.4, -6.62, 41.63], [-7.52, -4.06, 41.24], [-7.65, -7.88, 41.07], [-4.64, -7.83, 40.23], [-4.46, -3.92, 40.18], [-7.08, -6.61, 39.85], [-4.28, -4.98, 38.63], [-7.38, -5.77, 38.64], [-6.29, -4.64, 38.63], [-4.61, -6.8, 38.63], [-2.46, -4.98, 38.64], [-7.16, -6.57, 37.37], [-4.43, -3.97, 37.06], [-4.59, -7.85, 37.07], [-7.69, -7.85, 36.12], [-7.53, -3.97, 36.12], [-4.06, -6.56, 35.82], [-7.38, -4.98, 34.55], [-4.28, -5.77, 34.55], [-3.19, -4.64, 34.55], [-7.71, -6.8, 34.55], [-5.56, -4.98, 34.55], [-4.06, -6.57, 33.29], [-7.53, -3.97, 32.98], [-7.69, -7.85, 32.98], [-4.59, -7.85, 32.03], [-4.43, -3.97, 32.04], [-7.16, -6.56, 31.73], [-4.28, -4.98, 30.46], [-7.38, -5.77, 30.47], [-6.29, -4.64, 30.46], [-4.61, -6.8, 30.47], [-2.46, -4.98, 30.47], [-7.07, -6.51, 29.2], [-4.41, -4.01, 28.85], [-4.68, -7.86, 28.88], [-7.73, -7.78, 28.07], [-7.38, -3.93, 27.77], [-4.25, -6.62, 27.51], [-7.14, -4.96, 26.22], [-4.09, -5.92, 26.19], [-3.28, -4.63, 26.39], [-7.61, -6.73, 26.56], [-5.44, -5.51, 25.54], [-3.48, -6.83, 25.05], [-1.54, -4.49, 24.55], [-7.86, -7.8, 25.06]], "relaxed_positions_A": [[-3.1, -8.12, 6.84], [-4.64, -4.01, 7.06], [-6.19, -3.04, 7.32], [-4.66, -1.4, 7.48], [-3.1, -6.48, 7.76], [-3.1, -0.16, 7.6], [-4.65, -8.33, 7.72], [-6.19, -4.37, 8.1], [-4.65, -6.6, 8.92], [-3.1, -2.64, 9.23], [-4.65, -1.52, 9.57], [-3.11, -0.05, 9.6], [-4.65, -4.73, 9.69], [-4.65, -7.88, 9.74], [-6.2, -6.79, 10.09], [-4.65, -2.79, 10.42], [-3.1, -5.08, 11.04], [-4.65, -1.08, 11.46], [-6.2, -9.21, 11.75], [-4.65, -7.77, 11.83], [-3.1, -3.14, 11.83], [-3.1, -6.34, 11.91], [-4.65, -5.2, 12.19], [-6.2, -1.19, 12.64], [-4.65, -3.53, 13.2], [-3.1, -8.8, 13.65], [-4.65, -7.65, 13.93], [-3.1, -6.22, 14.02], [-4.65, -1.58, 14.02], [-4.65, -4.79, 14.1], [-6.2, -3.64, 14.38], [-4.65, -8.91, 14.83], [-3.1, -1.98, 15.39], [-4.65, -7.24, 15.84], [-6.2, -6.1, 16.12], [-4.65, -4.66, 16.2], [-3.1, -0.03, 16.2], [-3.1, -3.23, 16.29], [-4.65, -2.09, 16.57], [-6.2, -7.35, 17.02], [-4.65, -0.42, 17.58], [-3.1, -5.69, 18.03], [-4.65, -4.54, 18.31], [-3.1, -3.11, 18.39], [-4.65, -7.75, 18.39], [-4.65, -1.68, 18.47], [-6.2, -0.53, 18.76], [-4.65, -5.79, 19.19], [-3.1, -8.12, 19.8], [-4.66, -4.1, 20.15], [-6.19, -2.99, 20.5], [-4.73, -1.57, 20.57], [-3.16, -6.17, 20.57], [-3.16, -0.1, 20.64], [-4.72, -8.3, 20.89], [-6.17, -4.23, 21.37], [-4.65, -6.4, 22.0], [-3.04, -2.46, 22.24], [-4.5, -1.73, 23.12], [-6.19, -9.23, 23.11], [-4.66, -4.5, 22.48], [-4.67, -7.76, 22.65], [-5.25, -7.12, 24.27], [-4.23, -3.11, 23.74], [-6.2, -8.12, 6.84], [-1.54, -4.01, 7.06], [-3.09, -3.04, 7.32], [-1.56, -1.4, 7.48], [-6.2, -6.48, 7.76], [-6.2, -0.16, 7.6], [-7.75, -8.33, 7.72], [-3.09, -4.37, 8.1], [-7.75, -6.6, 8.92], [-6.2, -2.64, 9.23], [-1.55, -1.52, 9.57], [-6.21, -0.05, 9.6], [-7.75, -4.73, 9.69], [-7.75, -7.88, 9.74], [-3.1, -6.79, 10.09], [-1.55, -2.79, 10.42], [-6.2, -5.08, 11.04], [-1.55, -1.08, 11.46], [-3.1, -9.21, 11.75], [-7.75, -7.77, 11.83], [-6.2, -3.14, 11.83], [-6.2, -6.34, 11.91], [-7.75, -5.2, 12.19], [-3.1, -1.19, 12.64], [-1.55, -3.53, 13.2], [-6.2, -8.8, 13.65], [-7.75, -7.65, 13.93], [-6.2, -6.22, 14.02], [-1.55, -1.58, 14.02], [-7.75, -4.79, 14.1], [-3.1, -3.64, 14.38], [-7.75, -8.91, 14.83], [-6.2, -1.98, 15.39], [-7.75, -7.24, 15.84], [-3.1, -6.1, 16.12], [-7.75, -4.66, 16.2], [-6.2, -0.03, 16.2], [-6.2, -3.23, 16.29], [-1.55, -2.09, 16.57], [-3.1, -7.35, 17.02], [-1.55, -0.42, 17.58], [-6.2, -5.69, 18.03], [-1.55, -4.54, 18.31], [-6.2, -3.11, 18.39], [-7.75, -7.75, 18.39], [-1.55, -1.68, 18.47], [-3.1, -0.53, 18.76], [-7.75, -5.79, 19.2], [-6.25, -8.11, 19.78], [-1.51, -4.12, 20.19], [-3.09, -3.0, 20.47], [-1.44, -1.58, 20.65], [-6.13, -6.17, 20.67], [-6.19, -0.1, 20.66], [-7.74, -8.21, 21.01], [-3.06, -4.26, 21.34], [-7.82, -6.72, 22.27], [-6.0, -2.56, 23.96], [-1.68, -1.17, 22.6], [-3.31, -9.26, 22.62], [-7.58, -4.54, 22.7], [-7.96, -7.96, 23.15], [-3.22, -6.68, 23.17], [-1.56, -2.42, 23.38], [-3.4, -3.11, 43.92], [-6.48, -8.52, 44.41], [-5.11, -2.19, 44.11], [-2.67, -0.24, 43.02], [-5.87, -1.33, 43.05], [-8.25, -9.24, 42.73], [-3.09, -2.0, 42.49], [-1.0, -0.87, 43.66], [-5.94, -2.0, 41.69], [-5.96, -8.72, 41.3], [-2.99, -3.26, 41.12], [-6.18, -3.21, 40.28], [-2.9, -8.58, 40.23], [-2.42, -2.0, 39.9], [-5.82, -0.36, 38.69], [-2.72, -1.15, 38.69], [-4.73, -9.29, 38.69], [-6.15, -2.18, 38.69], [-3.99, -0.37, 38.69], [-2.5, -1.95, 37.42], [-9.07, -8.63, 37.11], [-6.13, -3.23, 37.12], [-3.02, -3.23, 36.17], [-5.97, -8.63, 36.18], [-5.59, -1.94, 35.87], [-2.72, -0.36, 34.6], [-5.82, -1.15, 34.6], [-7.83, -9.29, 34.6], [-3.05, -2.18, 34.6], [-0.89, -0.37, 34.6], [-5.6, -1.95, 33.34], [-5.97, -8.63, 33.03], [-3.02, -3.23, 33.03], [-6.12, -3.23, 32.08], [-9.07, -8.63, 32.09], [-2.49, -1.94, 31.79], [-5.82, -0.36, 30.52], [-2.72, -1.15, 30.52], [-4.73, -9.29, 30.52], [-6.15, -2.18, 30.52], [-3.99, -0.37, 30.52], [-2.48, -1.99, 29.26], [-2.9, -8.48, 29.05], [-6.08, -3.2, 28.96], [-2.98, -3.28, 27.94], [-6.11, -8.68, 28.09], [-5.49, -1.69, 28.02], [-2.82, -0.3, 26.45], [-6.01, -1.17, 26.68], [-4.92, -0.08, 26.29], [-3.0, -2.15, 26.4], [-1.01, -0.26, 26.82], [-6.18, -2.28, 25.71], [-6.12, -8.55, 24.94], [-2.67, -3.07, 24.83], [-8.06, -7.75, 43.92], [-1.83, -3.88, 44.41], [-3.56, -6.83, 44.11], [-7.33, -4.87, 43.02], [-4.32, -5.97, 43.05], [-3.6, -4.6, 42.73], [-7.74, -6.64, 42.49], [-5.65, -5.51, 43.66], [-4.39, -6.63, 41.69], [-7.51, -4.08, 41.3], [-7.64, -7.9, 41.12], [-4.63, -7.85, 40.28], [-4.45, -3.94, 40.23], [-7.07, -6.63, 39.9], [-4.27, -5.0, 38.69], [-7.37, -5.79, 38.69], [-6.28, -4.65, 38.69], [-4.6, -6.82, 38.69], [-2.44, -5.0, 38.69], [-7.15, -6.58, 37.42], [-4.42, -3.99, 37.11], [-4.57, -7.87, 37.12], [-7.68, -7.86, 36.17], [-7.52, -3.99, 36.18], [-4.04, -6.58, 35.87], [-7.37, -5.0, 34.6], [-4.27, -5.79, 34.6], [-3.18, -4.65, 34.6], [-7.7, -6.82, 34.6], [-5.54, -5.0, 34.6], [-4.05, -6.58, 33.34], [-7.52, -3.99, 33.03], [-7.68, -7.87, 33.03], [-4.57, -7.86, 32.08], [-4.42, -3.99, 32.09], [-7.14, -6.58, 31.79], [-4.27, -5.0, 30.52], [-7.37, -5.79, 30.52], [-6.28, -4.65, 30.52], [-4.6, -6.82, 30.52], [-2.44, -5.0, 30.52], [-7.07, -6.53, 29.25], [-4.39, -4.02, 28.9], [-4.66, -7.88, 28.94], [-7.72, -7.81, 28.11], [-7.37, -3.95, 27.84], [-4.22, -6.64, 27.57], [-7.13, -4.97, 26.28], [-4.08, -5.93, 26.24], [-3.28, -4.64, 26.45], [-7.61, -6.74, 26.61], [-5.43, -5.53, 25.61], [-3.48, -6.83, 25.11], [-1.52, -4.5, 24.61], [-7.85, -7.82, 25.11]], "largest_force_eV_per_A": 0.065}, "notes_on_the_results": {"warnings": ["The joined cell has rearranged, moving an atom of Li in LiO by 1.6 Å, and another search could end elsewhere.", "The crystals have begun to react or mix, and the values include that. These atoms have lost at least half of their shortest bonds to their own crystal, and are bonded to the other: 2 Li of LiO (from O to O).", "Alone, the slab of LiO has rearranged, moving an atom of Li by 1.6 Å, much as in the joined cell. Its bare levels are that slab's, and the work is measured against it."]}, "run_times": ["structure search with the learned potential PET-MAD and D3 (238 atoms): 1,132 s on 16 vCPUs (Intel Xeon).", "r²SCAN+rVV10 potentials and edges of a bulk crystal in our DFT code, 2 runs (8 to 11 atoms): 4 to 20 s each on 16 vCPUs (AMD EPYC).", "HSE06 band edges of a bulk crystal in our DFT code, 2 runs (8 to 11 atoms): 3 to 11 s each on 16 vCPUs (AMD EPYC).", "r²SCAN+rVV10 relaxation of a slab in our DFT code, 7 runs (110 to 238 atoms): 58 to 1,485 s each on 16 vCPUs (AMD EPYC, Intel Xeon).", "r²SCAN+rVV10 single point of a slab in our DFT code, 7 runs (110 to 238 atoms): 52 to 278 s each on 16 vCPUs (Intel Xeon)."]}